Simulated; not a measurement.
{"formula": "CsIF8", "space_group": "P4/nmm", "property": "orbital make-up of the electronic states", "method": {"name": "r²SCAN, with Löwdin's projections of the states", "program": "our DFT code", "known_error": "In our tests on 61 crystals, our DFT code and VASP agreed within 0.05 eV on a centre and 1 point on a share nine times in ten, but another choice of orbitals often changes a share by 10 to 60% of itself, and typically moves a centre by 0.1 eV, or by 0.3 for an early metal's d and 0.7 for a metal's p."}, "notes": ["Our DFT code projects the states on free atoms' orbitals, made orthogonal by Löwdin's method, and our own script averages over energy, so counts and shares are approximate.", "A shell's centre is the mean energy of the middle 80% of its filled states, over all its element's atoms, and its marks are the means around their 10% and 90% points. Its count includes its share of the bonds, so a formally empty shell has one too.", "What a shell has below the lowest energy that is counted, as in the 2s bands of N, O and F, is left out, so its count can be short.", "Energies are from the valence-band top, and states are counted down to −12 eV, or −17 for Cs 5p. A shell may have gaps between its marks, so its centre is a mean and needn't be a level. Weight in a distant band can pull a mark far out, and the centre too.", "The shares of the highest filled and the lowest empty state are means over any states that are degenerate with them. Those within 0.3 eV can differ, since a flatter band nearby can outweigh that state.", "The rest of the states lies in shells that aren't named, such as most elements' outer s, or in no orbital, as between the atoms. At the lowest empty state it is so large that the named shells are a poor description. Most metals' empty p shells aren't projected on, so their neighbours' counts and shares take in part of that weight.", "The empty d shell of Cs isn't projected on, so the other atoms' shares take in part of that weight.", "These states are calculated without spin–orbit coupling, which would split Cs 5p and I 5p.", "The remaining notes are on the crystal's structure and ground state.", "The gap of a halide in r²SCAN is typically 25 to 35% too narrow, by our tests."], "values": {"filled_shells": {"Cs 5p": {"electrons_per_atom": 6.0, "centre_eV": -3.58, "lower_mark_eV": -4.1, "upper_mark_eV": -2.3}, "I 5p": {"electrons_per_atom": 1.3, "centre_eV": -6.18, "lower_mark_eV": -6.3, "upper_mark_eV": -5.9}, "F 2p": {"electrons_per_atom": 5.5, "centre_eV": -1.99, "lower_mark_eV": -5.0, "upper_mark_eV": -0.4}}, "shares_within_0.3_eV_of_the_valence_band_top_percent": {"F 2p": 100}, "shares_within_0.3_eV_of_the_conduction_band_bottom_percent": {"F 2p": 62, "the rest": 38}, "shares_of_the_highest_filled_state_percent": {"F 2p": 100}, "shares_of_the_lowest_empty_state_percent": {"F 2p": 60, "the rest": 40}}, "structure": {"origin_choice": 2, "cell": {"a": 7.861, "c": 5.154}, "sites": [["Cs", "2a", 0.75, 0.25, 0], ["I", "2c", 0.25, 0.25, 0.3854], ["F", "8i", 0.25, 0.0443, 0.583], ["F", "8j", 0.105, 0.105, 0.1817]], "relaxed_in": "r²SCAN", "starting_structure": "a guess, made by putting other elements into another crystal's structure, and relaxing or resizing it with learned potentials"}, "ground_state": {"method": "r²SCAN", "program": "our DFT code", "energy_above_hull_meV_per_atom": 0, "magnetic_order": "none"}, "notes_on_the_results": {"notes": ["The highest energy at which Cs 5p holds most of the states is −3.49 eV, with no empty range between that and the next filled states."]}, "run_times": {"this_property": ["Our DFT code, r²SCAN single point with density of states (20 atoms, 80 k-points, 539-point k-mesh for the density of states): 20 s on 16 vCPUs (Intel Xeon)."]}}